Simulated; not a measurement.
{"series": "Diffusion of H along grain boundaries of Ir (fcc)", "what_changes": "the boundary", "about": "These values are gathered from the members' own records, and the series may have further members that aren't given here. A pair of members is compared in the methods that have both. The methods disagree on it if two put it in opposite orders, each by more than any stated margin, and it's otherwise too close to tell if one is within that margin. Signs are counted likewise. A percentage is null where the mean size is within the margin. Agreement between methods doesn't show that they're right.", "quantities": [{"quantity": "activation energy in the easiest direction, in eV", "methods_and_checks": ["r²SCAN forms and saddles in the DFT code, from a learned potential's search, with the other methods as single points on those structures, scaled to their own lattices. They're at 0 K, with one defect in a small periodic cell. Each activation energy counts from the lowest state in its own cell, so a boundary that binds the mover can have a higher one than the crystal and still carry more. H, B, C, N and O were made to travel only as interstitials. This sort missed its lab check, of activation energies in metals. Differences between guests in one metal were off by 0.41 eV, or 148% of their measured size. Differences between metals' self-diffusion were off by 0.50 eV, or 54% of their measured size. Most guests' measurements are of the triple product, which includes segregation, and were compared with the route's top over the guest in the perfect crystal. The median of three of our higher-energy boundaries stood for a polycrystal. Each was taken in its easiest direction, though a real polycrystal needs the harder ones too."], "members": [{"member": "Σ3 (111)[1-10] symmetric tilt boundary", "r²SCAN": 0.29, "PBEsol": 0.4, "RPBE": 0.29}, {"member": "Σ11 (113)[1-10] symmetric tilt boundary", "r²SCAN": 0.11, "PBEsol": 0.23, "RPBE": 0.15}, {"member": "Σ3 (112)[1-10] symmetric tilt boundary", "r²SCAN": 0.16, "PBEsol": 0.07, "RPBE": 0.1}, {"member": "Σ9 (221)[1-10] symmetric tilt boundary", "r²SCAN": 0.2, "PBEsol": 0.18, "RPBE": 0.17}, {"member": "Σ5 (001) twist boundary", "r²SCAN": 0.48, "PBEsol": 0.41, "RPBE": 0.4}, {"member": "Σ7 (321)[-111] symmetric tilt boundary", "r²SCAN": 0.21, "PBEsol": 0.25, "RPBE": 0.21}, {"member": "Σ9 (114)[1-10] symmetric tilt boundary", "r²SCAN": 0.12, "PBEsol": 0.14, "RPBE": 0.11}, {"member": "Σ5 (210)[001] symmetric tilt boundary", "r²SCAN": 0.49, "PBEsol": 0.52, "RPBE": 0.45}, {"member": "Σ5 (310)[001] symmetric tilt boundary", "r²SCAN": 0.09, "PBEsol": 0.08, "RPBE": 0.09}], "agreement": {"margin": 0.05, "all methods": {"on_each_member's_sign": {"agree": 9, "disagree": 0}, "on_each_pair's_order": {"agree": 22, "disagree": 0, "too_close_to_tell": 14}}, "PBEsol against r²SCAN": {"on_each_member's_sign": {"agree": 9, "disagree": 0}, "on_each_pair's_order": {"agree": 22, "disagree": 0, "too_close_to_tell": 14}, "mean_difference": 0.0144, "mean_absolute_difference_as_percent_of_the_mean_size": 23.7, "mean_absolute_difference_in_changes_between_members_as_percent_of_their_mean_size": 49.7}, "RPBE against r²SCAN": {"on_each_member's_sign": {"agree": 9, "disagree": 0}, "on_each_pair's_order": {"agree": 25, "disagree": 0, "too_close_to_tell": 11}, "mean_difference": -0.02, "mean_absolute_difference_as_percent_of_the_mean_size": 12.1, "mean_absolute_difference_in_changes_between_members_as_percent_of_their_mean_size": 24.8}}}, {"quantity": "segregation energy of the lowest state, in eV (negative where it's bound)", "methods_and_checks": ["r²SCAN forms and saddles in the DFT code, from a learned potential's search, with the other methods as single points on those structures, scaled to their own lattices. They're at 0 K, with one defect in a small periodic cell. Each activation energy counts from the lowest state in its own cell, so a boundary that binds the mover can have a higher one than the crystal and still carry more. H, B, C, N and O were made to travel only as interstitials. This sort missed its lab check, of activation energies in metals. Differences between guests in one metal were off by 0.41 eV, or 148% of their measured size. Differences between metals' self-diffusion were off by 0.50 eV, or 54% of their measured size. Most guests' measurements are of the triple product, which includes segregation, and were compared with the route's top over the guest in the perfect crystal. The median of three of our higher-energy boundaries stood for a polycrystal. Each was taken in its easiest direction, though a real polycrystal needs the harder ones too."], "members": [{"member": "Σ3 (111)[1-10] symmetric tilt boundary", "r²SCAN": -0.01, "PBEsol": 0.0, "RPBE": 0.0}, {"member": "Σ11 (113)[1-10] symmetric tilt boundary", "r²SCAN": -0.43, "PBEsol": -0.38, "RPBE": -0.39}, {"member": "Σ3 (112)[1-10] symmetric tilt boundary", "r²SCAN": -0.7, "PBEsol": -0.63, "RPBE": -0.61}, {"member": "Σ9 (221)[1-10] symmetric tilt boundary", "r²SCAN": -0.87, "PBEsol": -0.82, "RPBE": -0.78}, {"member": "Σ5 (001) twist boundary", "r²SCAN": -0.73, "PBEsol": -0.63, "RPBE": -0.63}, {"member": "Σ7 (321)[-111] symmetric tilt boundary", "r²SCAN": -0.75, "PBEsol": -0.71, "RPBE": -0.68}, {"member": "Σ9 (114)[1-10] symmetric tilt boundary", "r²SCAN": -0.8, "PBEsol": -0.77, "RPBE": -0.7}, {"member": "Σ5 (210)[001] symmetric tilt boundary", "r²SCAN": -0.9, "PBEsol": -0.88, "RPBE": -0.82}, {"member": "Σ5 (310)[001] symmetric tilt boundary", "r²SCAN": -0.82, "PBEsol": -0.76, "RPBE": -0.73}], "agreement": {"margin": 0.05, "all methods": {"on_each_member's_sign": {"agree": 8, "disagree": 0, "too_close_to_tell": 1}, "on_each_pair's_order": {"agree": 27, "disagree": 0, "too_close_to_tell": 9}}, "PBEsol against r²SCAN": {"on_each_member's_sign": {"agree": 8, "disagree": 0, "too_close_to_tell": 1}, "on_each_pair's_order": {"agree": 27, "disagree": 0, "too_close_to_tell": 9}, "mean_difference": 0.0478, "mean_absolute_difference_as_percent_of_the_mean_size": 7.2, "mean_absolute_difference_in_changes_between_members_as_percent_of_their_mean_size": 11.2}, "RPBE against r²SCAN": {"on_each_member's_sign": {"agree": 8, "disagree": 0, "too_close_to_tell": 1}, "on_each_pair's_order": {"agree": 28, "disagree": 0, "too_close_to_tell": 8}, "mean_difference": 0.0744, "mean_absolute_difference_as_percent_of_the_mean_size": 11.1, "mean_absolute_difference_in_changes_between_members_as_percent_of_their_mean_size": 11.4}}}, {"quantity": "activation energy in the easiest direction less the perfect crystal's, in eV", "methods_and_checks": ["r²SCAN forms and saddles in the DFT code, from a learned potential's search, with the other methods as single points on those structures, scaled to their own lattices. They're at 0 K, with one defect in a small periodic cell. Each activation energy counts from the lowest state in its own cell, so a boundary that binds the mover can have a higher one than the crystal and still carry more. H, B, C, N and O were made to travel only as interstitials. This sort missed its lab check, of activation energies in metals. Differences between guests in one metal were off by 0.41 eV, or 148% of their measured size. Differences between metals' self-diffusion were off by 0.50 eV, or 54% of their measured size. Most guests' measurements are of the triple product, which includes segregation, and were compared with the route's top over the guest in the perfect crystal. The median of three of our higher-energy boundaries stood for a polycrystal. Each was taken in its easiest direction, though a real polycrystal needs the harder ones too."], "members": [{"member": "Σ3 (111)[1-10] symmetric tilt boundary", "r²SCAN": -0.01, "PBEsol": -0.03, "RPBE": -0.02}, {"member": "Σ11 (113)[1-10] symmetric tilt boundary", "r²SCAN": -0.19, "PBEsol": -0.19, "RPBE": -0.16}, {"member": "Σ3 (112)[1-10] symmetric tilt boundary", "r²SCAN": -0.14, "PBEsol": -0.36, "RPBE": -0.21}, {"member": "Σ9 (221)[1-10] symmetric tilt boundary", "r²SCAN": -0.11, "PBEsol": -0.25, "RPBE": -0.14}, {"member": "Σ5 (001) twist boundary", "r²SCAN": 0.17, "PBEsol": -0.02, "RPBE": 0.09}, {"member": "Σ7 (321)[-111] symmetric tilt boundary", "r²SCAN": -0.09, "PBEsol": -0.18, "RPBE": -0.1}, {"member": "Σ9 (114)[1-10] symmetric tilt boundary", "r²SCAN": -0.18, "PBEsol": -0.29, "RPBE": -0.2}, {"member": "Σ5 (210)[001] symmetric tilt boundary", "r²SCAN": 0.19, "PBEsol": 0.09, "RPBE": 0.14}, {"member": "Σ5 (310)[001] symmetric tilt boundary", "r²SCAN": -0.21, "PBEsol": -0.35, "RPBE": -0.23}], "agreement": {"margin": 0.05, "all methods": {"on_each_member's_sign": {"agree": 7, "disagree": 0, "too_close_to_tell": 2}, "on_each_pair's_order": {"agree": 22, "disagree": 1, "too_close_to_tell": 13}}, "PBEsol against r²SCAN": {"on_each_member's_sign": {"agree": 7, "disagree": 0, "too_close_to_tell": 2}, "on_each_pair's_order": {"agree": 22, "disagree": 1, "too_close_to_tell": 13}, "mean_difference": -0.112, "mean_absolute_difference_as_percent_of_the_mean_size": 78.3, "mean_absolute_difference_in_changes_between_members_as_percent_of_their_mean_size": 49.8}, "RPBE against r²SCAN": {"on_each_member's_sign": {"agree": 8, "disagree": 0, "too_close_to_tell": 1}, "on_each_pair's_order": {"agree": 25, "disagree": 0, "too_close_to_tell": 11}, "mean_difference": -0.0289, "mean_absolute_difference_as_percent_of_the_mean_size": 24.8, "mean_absolute_difference_in_changes_between_members_as_percent_of_their_mean_size": 23.1}}}, {"quantity": "activation energy of that mover's dilute flux in the easiest direction less the perfect crystal's, in eV (with the segregation energy counted)", "methods_and_checks": ["r²SCAN forms and saddles in the DFT code, from a learned potential's search, with the other methods as single points on those structures, scaled to their own lattices. They're at 0 K, with one defect in a small periodic cell. Each activation energy counts from the lowest state in its own cell, so a boundary that binds the mover can have a higher one than the crystal and still carry more. H, B, C, N and O were made to travel only as interstitials. This sort missed its lab check, of activation energies in metals. Differences between guests in one metal were off by 0.41 eV, or 148% of their measured size. Differences between metals' self-diffusion were off by 0.50 eV, or 54% of their measured size. Most guests' measurements are of the triple product, which includes segregation, and were compared with the route's top over the guest in the perfect crystal. The median of three of our higher-energy boundaries stood for a polycrystal. Each was taken in its easiest direction, though a real polycrystal needs the harder ones too."], "members": [{"member": "Σ3 (111)[1-10] symmetric tilt boundary", "r²SCAN": -0.02, "PBEsol": -0.03, "RPBE": -0.03}, {"member": "Σ11 (113)[1-10] symmetric tilt boundary", "r²SCAN": -0.62, "PBEsol": -0.57, "RPBE": -0.55}, {"member": "Σ3 (112)[1-10] symmetric tilt boundary", "r²SCAN": -0.85, "PBEsol": -0.99, "RPBE": -0.82}, {"member": "Σ9 (221)[1-10] symmetric tilt boundary", "r²SCAN": -0.98, "PBEsol": -1.07, "RPBE": -0.92}, {"member": "Σ5 (001) twist boundary", "r²SCAN": -0.56, "PBEsol": -0.65, "RPBE": -0.54}, {"member": "Σ7 (321)[-111] symmetric tilt boundary", "r²SCAN": -0.84, "PBEsol": -0.89, "RPBE": -0.78}, {"member": "Σ9 (114)[1-10] symmetric tilt boundary", "r²SCAN": -0.98, "PBEsol": -1.06, "RPBE": -0.91}, {"member": "Σ5 (210)[001] symmetric tilt boundary", "r²SCAN": -0.71, "PBEsol": -0.79, "RPBE": -0.68}, {"member": "Σ5 (310)[001] symmetric tilt boundary", "r²SCAN": -1.03, "PBEsol": -1.11, "RPBE": -0.95}], "agreement": {"margin": 0.05, "all methods": {"on_each_member's_sign": {"agree": 8, "disagree": 0, "too_close_to_tell": 1}, "on_each_pair's_order": {"agree": 31, "disagree": 1, "too_close_to_tell": 4}}, "PBEsol against r²SCAN": {"on_each_member's_sign": {"agree": 8, "disagree": 0, "too_close_to_tell": 1}, "on_each_pair's_order": {"agree": 31, "disagree": 1, "too_close_to_tell": 4}, "mean_difference": -0.0633, "mean_absolute_difference_as_percent_of_the_mean_size": 10.2, "mean_absolute_difference_in_changes_between_members_as_percent_of_their_mean_size": 17.5}, "RPBE against r²SCAN": {"on_each_member's_sign": {"agree": 8, "disagree": 0, "too_close_to_tell": 1}, "on_each_pair's_order": {"agree": 31, "disagree": 0, "too_close_to_tell": 5}, "mean_difference": 0.0456, "mean_absolute_difference_as_percent_of_the_mean_size": 6.5, "mean_absolute_difference_in_changes_between_members_as_percent_of_their_mean_size": 10.1}}}]}